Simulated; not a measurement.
{"formula": "FrAsP2O8", "space_group": "P-3", "property": "Bader charges", "method": {"name": "r²SCAN, with Bader's analysis of the density", "program": "our DFT code", "known_error": "In our tests on over 100 crystals, our DFT code's and VASP's mean charges of an element differed by 0.01 e in the median, and by about 0.3 e at most, in perchlorates, where our DFT code's match a calculation with all the electrons."}, "notes": ["Sites are numbered by element in the order of the structure's list, and are given only where an element's atoms differ by 0.05 e or more.", "A Bader charge is not an oxidation state: in a salt it's usually smaller, and in an alloy it also counts how the atoms share the space.", "Our own script averages the atoms' charges, and gives any maximum of the density on a bond between two like atoms of a non-metal or metalloid to those atoms.", "The values leave out spin–orbit coupling.", "The remaining notes are on the crystal's structure and ground state.", "Nearly all the compounds of Fr from which the hull is built are copies of like elements' compounds, so a missing competing phase is likelier than usual.", "The gap in r²SCAN is typically 20 to 30% too narrow, by our tests."], "values": {"mean_charges_e": {"Fr": 0.94, "As": 3.06, "P": 3.88, "O": -1.47}, "charges_of_unlike_sites_e": {"O1": -1.55, "O2": -1.44}, "mean_basin_volumes_Å3": {"Fr": 41.8, "As": 5.5, "P": 2.9, "O": 15.1}}, "structure": {"cell": {"a": 4.673, "c": 9.487}, "sites": [["Fr", "1a", 0, 0, 0], ["As", "1b", 0, 0, 0.5], ["P", "2d", "1/3", "2/3", 0.3283], ["O", "2d", "1/3", "2/3", 0.1723], ["O", "6g", 0.0457, 0.3341, 0.3871]], "relaxed_in": "r²SCAN", "starting_structure": "a guess, made by putting other elements into another crystal's structure, with its cell estimated from like compounds, by learned potentials and a fit to DFT's volumes"}, "ground_state": {"method": "r²SCAN", "program": "our DFT code", "energy_above_hull_meV_per_atom": 0, "magnetic_order": "none"}, "notes_on_the_results": {"notes": ["The basins leave out 3% of the cell, where the density is under 0.001 electrons per bohr³."]}, "run_times": {"this_property": ["Our DFT code, r²SCAN single point with Bader charges (12 atoms, 243 k-points): 30 s on 4 vCPUs (Intel Xeon)."]}}